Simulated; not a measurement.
{"reaction": "InH(CH3)2 + AlH3 → InH2(CH3) + AlH2(CH3)", "what": "Exchange of ligands in the gas: CH3 on In changes places with H on the Al of AlH3.", "about": "One reaction of two uncharged molecules in the gas. The first is a precursor for atomic layer or chemical vapour deposition, a fragment of one or the product of its earlier exchanges, and the other a co-reactant, etchant, by-product or radical that it may meet. Such reactions run where doses overlap, and are only analogues of those on a surface. The reaction was listed by rule, so the same pair may react faster in another way, and its molecules may never have been made. Each is taken as a monomer, though some, such as BH3 and many of Al's, dimerise. Formulas show which atoms are joined, and no multiple bonds.", "method": {"program": "PySCF 2.15.1, in Gaussian basis sets with density fitting. Elements beyond Kr have scalar-relativistic core potentials, and lighter ones no relativity.", "search": "The learned potential OrbMol-v2 searched each molecule's shapes, conformers and spins. It sought the path from random guesses with the bonds half made, and by drawing the free molecules together, and followed each saddle down on both sides. Isomers of one complex are taken to interconvert freely.", "structures": "The lowest few forms of each molecule and the lowest path's saddles were relaxed in ωB97X-D3(BJ), in def2-TZVP with def2-SVP on C and H. So were that path's intermediates, and the reactants' complex and the deepest one where the potential binds them by over 34 kJ/mol, in one whole spin. That functional also gave the harmonic vibrations (by finite differences), the dipoles, the Mayer bond orders and the Hirshfeld charges, whose free atoms are spherical, spin-restricted Hartree–Fock ones.", "energies": "Single points on those structures in def2-TZVPD, with no counterpoise correction. ωB97M-V is the main method, and each molecule has the spin that is lowest in it. Open shells are unrestricted, and so is a singlet saddle, pair's complex or molecule with a partly filled d shell, where ωB97X-D3(BJ) finds that lower. Those states were tested for stability only in that functional, from which the others start. The d⁰ molecules of Cr, Ru and Os were tested too, unless a doubt says otherwise, but are taken as open shells only where all four functionals prefer that by 8 kJ/mol or more, since exact exchange favours it. Other singlet molecules are restricted and untested. r²SCAN has no exact exchange, and usually puts barriers too low. Spin–orbit coupling is left out, but for the levels of free O, OH and halogen atoms, which are from separate first-order PBE0 runs in our DFT code.", "CCSD(T)": "On restricted Hartree–Fock orbitals with a frozen core, in def2-TZVPP, plus MP2's change on going to def2-QZVPP. It isn't extrapolated to a complete basis. Transition metals' outer s and p shells, and the d shells of Ga to Br and In to I, are correlated in these valence bases with no counterpoise correction, which overbinds their saddles and complexes (by up to 26 kJ/mol, or 39%, in a few tests in MP2).", "thermal_terms": "Ideal gases at 1 bar, of rigid rotors with unscaled harmonic vibrations, each in one conformer. The entropy of modes under about 100 cm⁻¹ is damped by Grimme's formula. All the methods share these terms.", "rates": "Transition-state theory from the free reactants over each saddle, with Eckart's tunnelling. That is in series with their meeting, as hard spheres 5 Å across, and with the products' parting, by detailed balance with such a meeting (or for a single product, with its falling apart at kT/h). They're forward rates, in the limit of high pressure, with any complex in a steady state. An error of 10 kJ/mol changes one eightfold at 300 °C. The shared entropies' error can be tenfold too, and isn't in the spread."}, "known_errors": ["Against measurements on small molecules, ωB97M-V missed three of our five marks. Its reaction enthalpies are off by 7 kJ/mol on average (8%) in 27 cases with no transition metal, which passed, and by 20 (24%) in 14 with one, which missed. Its 16 rates of abstraction are off threefold on average, which passed. Its 12 other rates are off twentyfold, and their changes between like cases by 106%, which missed. The worst are its only two of transition metals: Ti(NMe2)4 with NH3 is ten million times too slow, for no known reason, and Fe(CO)4 with H2, which changes spin, 20,000 times too fast. Its 20 activation energies are off by 7 kJ/mol (42%), which missed. In that order CCSD(T), which lacks that Ti case, is off by 6%, 16%, elevenfold, eightfold and 21%. Four more cases have no calculated rate. Nearly all the rates are of silanes and germanes, and none is of Mo, W, Ru, Rh or Ir, nor of an exchange between centres, a silylation, an addition to an oxo or a transfer of O.", "In 47 random cases with a rate, most of them small, a separate search from other random starts gave one over ten times higher in 1 (2%), by 300,000 times, and over ten times lower in 2.", "DFT refines only the potential's lowest saddle for a stage, unless that fails. "], "molecules": {"InH(CH3)2": {"spin": "singlet", "reacting_bonds": ["In–C 2.15 Å, order 1.02"], "charges_e": ["In +0.55"], "dipole_D": 0.66, "symmetry_number": 2}, "AlH3": {"spin": "singlet", "reacting_bonds": ["Al–H 1.59 Å, order 0.95"], "charges_e": ["Al +0.49"], "dipole_D": 0.0, "symmetry_number": 6}, "InH2(CH3)": {"spin": "singlet", "reacting_bonds": ["In–H 1.73 Å, order 0.94"], "charges_e": ["In +0.50"], "dipole_D": 0.74, "symmetry_number": 2}, "AlH2(CH3)": {"spin": "singlet", "reacting_bonds": ["Al–C 1.95 Å, order 1.07"], "charges_e": ["Al +0.52"], "dipole_D": 0.82, "symmetry_number": 2}}, "reaction_enthalpy_at_298_K_kJ_mol": {"ωB97M-V": -25.4, "PW6B95-D3(BJ)": -24.3, "PBE0-D3(BJ)": -25.5, "r²SCAN-D4": -27.4, "CCSD(T)": -18.1, "range": "9.3 kJ/mol, 39% of their mean size", "signs": "agree"}, "of_which_zero_point_kJ_mol": -0.3, "reaction_entropy_at_298_K_J_mol_K": 20.7, "ωB97M-V_reaction_free_energy_at_1_bar_kJ_mol": {"100 °C": -33.2, "200 °C": -35.4, "300 °C": -37.7, "400 °C": -40.0}, "paths": [{"whole_spin": "singlet", "tries": 64, "path": "The lowest found. A lower one may exist.", "stages": [{"no_barrier": "On the potential the free reactants can fall together into the products' complex with no barrier. ωB97X-D3(BJ) single points at 18 places on that approach, from +2 to -138 kJ/mol over those molecules in their lowest spins, show none over 4 kJ/mol, though one between two of them wouldn't show, and that functional and basis tend to bind more than ωB97M-V does."}], "lowest_complexes_found": [{"what": "the products' complex", "enthalpy_over_the_free_reactants_at_298_K_kJ_mol": {"ωB97M-V": -138.2, "PW6B95-D3(BJ)": -145.3, "PBE0-D3(BJ)": -149.9, "r²SCAN-D4": -154.8, "range": "16.6 kJ/mol, 11% of their mean size", "signs": "agree"}, "entropy_at_298_K_J_mol_K": -148.6, "parting": ["In–C 4.08 Å, order 0.00", "Al–H 3.75 Å, order 0.00"], "forming": ["In–H 1.71 Å, order 0.95", "Al–C 1.95 Å, order 1.09"], "other_bonds_between_the_two": ["In–Al 2.75 Å, order 0.29", "In–H 1.94 Å, order 0.38", "H–Al 1.74 Å, order 0.56"], "charge_on_the_first_reactants_atoms_e": 0.05}, {"what": "the reactants' complex", "enthalpy_over_the_free_reactants_at_298_K_kJ_mol": {"ωB97M-V": -116.6, "PW6B95-D3(BJ)": -125.5, "PBE0-D3(BJ)": -129.0, "r²SCAN-D4": -132.4, "range": "15.8 kJ/mol, 13% of their mean size", "signs": "agree"}, "entropy_at_298_K_J_mol_K": -153.4, "parting": ["In–C 2.13 Å, order 1.07", "Al–H 1.72 Å, order 0.60"], "forming": ["In–H 1.97 Å, order 0.34", "Al–C 4.05 Å, order 0.00"], "other_bonds_between_the_two": ["In–Al 2.76 Å, order 0.27", "H–Al 1.72 Å, order 0.60"], "charge_on_the_first_reactants_atoms_e": 0.13}]}], "rates": {"no_saddle": "The methods enter only by the reaction's free energy, so their agreement says nothing of the rate's error.", "°C": [100, 200, 300, 400], "log10_rate_constant_cm3_per_molecule_and_s": {"hard spheres": [-9.4, -9.3, -9.3, -9.2]}, "ωB97M-V_log10_chance_per_collision": [0.0, 0.0, 0.0, 0.0], "ωB97M-V_limited_at_300_°C_by": "the reactants' meeting, so this is only a ceiling, and the need to line up can make the real rate far lower"}, "run_times": ["search over shapes, conformers and spins, with the learned potential OrbMol-v2, 4 runs (4 to 10 atoms): 13 to 23 s each on 4 vCPUs (AMD EPYC, Intel Xeon).", "ωB97X-D3(BJ) relaxations and vibrations, and single points in four functionals, in PySCF, 4 runs (4 to 10 atoms): 15 to 175 s each on 4 vCPUs (AMD EPYC).", "search for a reaction's path, with the learned potential OrbMol-v2 (14 atoms): 243 s on 16 vCPUs (AMD EPYC).", "ωB97X-D3(BJ) single points along a path, in PySCF (14 atoms): 190 s on 8 vCPUs (AMD EPYC).", "ωB97X-D3(BJ) relaxation of a complex, its vibrations, and single points in four functionals, in PySCF, 2 runs (14 atoms): 263 to 443 s each on 8 vCPUs (AMD EPYC).", "CCSD(T) in a triple-zeta basis, and MP2 in that and a quadruple-zeta one, in PySCF (10 atoms): 217 s on 8 vCPUs (AMD EPYC).", "CCSD(T) in a triple-zeta basis, and MP2 in that and a quadruple-zeta one, in PySCF, 3 runs (4 to 7 atoms): 7 to 47 s each on 4 vCPUs (AMD EPYC)."]}